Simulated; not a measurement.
{"capacitor": "A film of polar (Pca2₁) Hf₀.₅Zr₀.₅O₂ (001), 8 cation planes thick, at the polar bulk's lattice, between Ta-ended TaN(111) electrodes, polarised upwards, with one O moved from the film's outermost layer into the electrode at the bottom face", "model": "It's a periodic stack at 0 K, which starts as one domain with abrupt, coherent interfaces, though the search may move their outermost anions. One slab of the electrode joins the film's top to the next image's bottom, which shorts the capacitor. The cell's area is 79.2 Å², each plane has 6 of the film's cations, and the electrodes are strained onto it. The alloy is one ordered arrangement, with the same composition in every layer, so its gap can differ from a random alloy's. Unless a change is named, the film starts stoichiometric, with each face ending in half of a plane of O, one for each outermost cation. Polarisation is counted from the cubic fluorite's, with every O kept between its two planes of cations.", "method": "Plane-wave PAW DFT in VASP 6.6.1 at 520 eV, with 2 irreducible k-points, Gaussian smearing of 0.15 eV and no spin. For each face the learned potential PET-MAD proposed structures, from a basin-hopping search of the registry and the outermost atoms' places, at one orientation of the electrode. Where it found several low ones, they were ranked by three DFT steps each, in a film of 6 cation planes whose middle was held as in the bulk. The whole stack's atoms and its third cell vector were then relaxed in r²SCAN+rVV10, with PET-MAD proposing the steps. Every other method is a single point on that structure. In that relaxed stack PET-MAD tried 18 anions to take, 24 places for the atom and 99 starts in which it takes the site of one of the electrode's own non-metal atoms, which goes to the face. After three DFT steps its best starts had 0.06 eV, 0.00 eV, 0.04 eV, 0.00 eV and 0.04 eV over the one that was relaxed in r²SCAN+rVV10, as a neutral cell. The defect repeats every 79 Å² (1.3×10¹⁴ cm⁻²), with its nearest image 5.2 Å away. A defect can trade electrons with the electrodes, and a charged one is then a sheet of charge, which can cost more than a dilute one would. No atom enters or leaves the cell. Where atoms took each other's sites, the defect is given where it ended. The emptied site is carried with the cation planes beside it. The bands' shifts are those of the electrostatic potential at the cations. A barrier is the distance from the Fermi level to the film's band edge, extrapolated to its outermost cations along the straight line of the electrostatic potential at its middle's atoms, whose slope is the field. In a polar (001) fluorite that line is fitted with a tail from each face, which falls to 31% a plane, so its field is the one that the middle would have without the faces' distortions. r²SCAN+rVV10's edges are those of a crystal that repeats the film's middle, on a Γ-centred mesh and without spin–orbit coupling. A layer's offset is null where it lacks a fifth or more of the bulk's anions. The outermost layer has the O on both sides of the outermost cations.", "known_errors": "Against measurements of which electrode takes more oxygen from Hf₀.₅Zr₀.₅O₂, three of four pairs are in the right order, which just misses our mark. TiN rightly comes before RuO₂, Mo and Pt, but W wrongly comes after Pt, by 0.3 eV (9%). Faces of nearly the same energy can have very different barriers, and the search can miss a lower one. Between HfO₂, Hf₀.₅Zr₀.₅O₂ and ZrO₂ on one electrode, beyond the usual shift between those films, 30% of the barriers differed by over 0.25 eV (14% of their mean), and the worst by 2.5 eV, which can reverse the change on switching. So such a difference may come from the face that was found, and not from the film or electrode.", "numerical_checks": "The relaxation took 5 DFT points, and left a largest force of 0.028 eV/Å. A single point with spin, repeated with a tighter tolerance as it hadn't settled, ended with moments of up to 0.07 µB, on Ta, and an energy 0.007 eV a cell lower.", "doubts": ["Some of these results are doubtful; see the notes after them."], "the_film's_bulk": {"lattice": "stress-free", "atoms_in_its_cell": 12, "that_cell's_r²SCAN+rVV10_edges_A": [5.245, 5.035, 5.057], "angles_deg": [90.0, 90.0, 90.0], "gaps_eV": {"r²SCAN+rVV10": 4.59, "PBEsol": 4.03, "LDA": 3.97, "RPBE": 4.14, "TASK": 5.33, "HSE06": 5.75}, "the_polar_phase's_r²SCAN+rVV10_polarisation_across_the_film_uC_per_cm2": 54.7, "its_PBEsol_optical_permittivity": 5.22}, "the_electrodes": {"crystal": "rock-salt TaN", "face": "Ta-ended TaN(111)", "r²SCAN+rVV10_bulk_a_b_c_A": [4.387, 4.387, 4.387], "principal_strains_to_fit_the_film_percent": [-2.4, -2.6], "atomic_planes": 7, "atoms_in_its_first_plane": {"Ta": 10}}, "an_exchange_of_atoms": "The moved O has taken the site of one of the electrode's N, which ended 3.2 Å from the emptied site, at a height of -1.5 Å. So the energy is that of this exchange, which can be several eV under that of a vacancy and an interstitial.", "energy_to_make_it_eV": {"r²SCAN+rVV10": 0.59, "PBEsol": 0.6, "LDA": 0.57, "RPBE": 0.56, "the_methods_agree_in_sign": "yes", "PBEsol_on_a_finer_k-mesh": 0.62, "r²SCAN+rVV10_with_spin": 0.6}, "without_the_defect": {"outcome": "It stays polar, with 112% of the bulk's polarisation across its middle.", "r²SCAN+rVV10_barriers_at_the_bottom_and_top_eV": {"for_electrons": [1.02, 1.85], "for_holes": [3.61, 2.78]}, "r²SCAN+rVV10_upward_field_MV_per_cm": 4.7}, "r²SCAN+rVV10_surroundings": {"the_emptied_site": {"height_above_the_bottom_cation_plane_A": -1.5, "its_nearest_atoms_before_A": "Ta 2.16; Ta 2.17; Ta 2.24; Hf 2.31; Zr 2.58; O 2.58; N 2.75; O 2.91", "and_after_A": "Ta 2.14; Ta 2.18; Ta 2.23; Hf 2.30; O 2.50; Zr 2.59; N 2.73; O 2.94"}, "the_moved_or_added_atom": {"height_above_the_bottom_cation_plane_A": -4.28, "its_nearest_atoms_A": "Ta 2.27; Ta 2.29; Ta 2.31; Ta 2.32; Ta 2.39; Ta 2.41; N 2.76; N 2.95", "Bader_charge_e": -1.35, "depth_past_the_electrode's_first_plane_of_metal_A": 1.45}, "electrons_that_the_electrode's_own_atoms_gain_at_the_bottom_and_top_by_Bader": [0.13, 0.05], "cation_planes_from_the_bottom": {"height_A": [0.0, 2.49, 5.02, 7.54, 10.06, 12.58, 15.08, 17.59], "cations'_offset_above_their_layer's_anions_A": [null, 0.31, 0.32, 0.32, 0.33, 0.33, 0.32, null], "that_offset_in_the_bulk_A": [0.29, 0.29, 0.29, 0.29, 0.29, 0.29, 0.29, 0.29], "states_at_the_Fermi_level_per_eV_and_cation": [0.21, 0.0094, 0.00077, 8.9e-05, 5.8e-05, 0.00076, 0.0084, 0.19], "cations'_mean_Bader_charge_e": [2.35, 2.66, 2.67, 2.67, 2.67, 2.67, 2.66, 2.16], "that_offset_without_the_defect_A": [null, 0.31, 0.32, 0.32, 0.32, 0.33, 0.32, null], "the_defect's_shift_of_the_bands_against_the_Fermi_level_eV": [0.02, 0.01, -0.01, -0.01, -0.01, -0.01, 0.0, 0.01]}}, "r²SCAN+rVV10_structure": {"formula": "O96Hf24Zr24Ta40N30", "cell_A": [[5.245, 0.0, 0.0], [0.005, 15.105, 0.0], [1.81, 1.273, 31.069]], "only_these_atoms_are_printed": "those within 4.5 Å of the defect", "the_emptied_site_x_y_z_A": [1.52, 10.71, -1.5], "atoms_x_y_z_A": "Ta 1.79 13.86 -8.26; N 5.21 10.83 -7.13; N 5.18 13.84 -7.12; N 2.40 12.35 -6.81; N 2.41 0.23 -6.75; Ta 0.53 0.32 -5.69; Ta 0.54 12.29 -5.68; Ta 3.55 13.82 -5.68; Ta 0.56 9.32 -5.66; Ta 3.46 10.85 -5.64; Ta 3.46 1.78 -5.63; N 1.59 7.81 -4.28; O 1.59 13.80 -4.28; N 1.57 1.79 -4.25; N 1.55 10.85 -4.23; N 4.12 9.34 -4.18; N 4.15 0.23 -4.18; N 4.14 12.34 -4.15; Ta 3.32 7.79 -2.88; Ta 0.69 0.25 -2.85; Ta 0.64 9.30 -2.84; Ta 3.35 1.82 -2.83; Ta 3.25 10.82 -2.82; Ta 3.29 13.86 -2.79; Ta 0.63 12.32 -2.77; O 4.08 9.26 -1.56; O 4.11 12.32 -1.53; N 1.49 13.87 -1.52; Zr 2.55 12.58 -0.04; Zr 2.59 7.52 -0.02; Hf 0.01 9.96 0.06; O 3.49 10.88 0.70; O 0.87 11.62 0.73; O 1.51 8.97 1.11; O 4.16 8.47 1.12; O 1.54 14.00 1.21; Zr 2.92 9.94 2.48"}, "notes_on_the_results": {"doubts": ["In the capacitor that it's compared with, the bottom electrode's plane 1, counted from the film, slid over the next by 1.7 Å, out of its crystal's stacking.", "Atoms near the defect ended up to 2.7 Å from their sites, so the energy includes their moving, and it may be spread over several sites."]}, "run_times": ["r²SCAN+rVV10 relaxation of the film's bulk crystal in VASP (12 atoms): 974 s on 32 vCPUs (AMD EPYC).", "r²SCAN+rVV10, PBEsol, LDA, RPBE, TASK band edges of the film's bulk crystal in VASP (12 atoms): 110 s on 32 vCPUs (AMD EPYC).", "HSE06 band edges of the film's bulk crystal in VASP (12 atoms): 2,856 s on 32 vCPUs (AMD EPYC).", "r²SCAN+rVV10 Berry phases and PBEsol optical permittivity of the film's bulk crystal in VASP (12 atoms): 1,084 s on 32 vCPUs (AMD EPYC).", "r²SCAN+rVV10 relaxation of an electrode's bulk crystal in VASP (8 atoms): 528 s on 16 vCPUs (AMD EPYC).", "search for an interface's structure with the learned potential PET-MAD, 2 runs (142 atoms): 635 to 644 s each on 32 vCPUs (AMD EPYC, Intel Xeon).", "first relaxation of a capacitor with the learned potential PET-MAD, 7 runs (178 to 214 atoms): 24 to 48 s each on 8 vCPUs (AMD EPYC, Intel Xeon).", "r²SCAN+rVV10 relaxation of a capacitor in VASP, with steps from PET-MAD, 13 runs (178 to 214 atoms): 2,533 to 6,046 s each on 32 vCPUs (AMD EPYC, Intel Xeon).", "search for a defect's site with the learned potential PET-MAD, 4 runs (214 atoms): 293 to 594 s each on 32 vCPUs (AMD EPYC, Intel Xeon).", "r²SCAN+rVV10 single point of a capacitor in VASP, with Bader charges by critic2, 2 runs (214 atoms): 1,119 to 1,458 s each on 32 vCPUs (Intel Xeon).", "PBEsol, LDA, RPBE single points of a capacitor in VASP, 2 runs (214 atoms): 1,859 to 2,177 s each on 32 vCPUs (AMD EPYC).", "PBEsol single point of a capacitor in VASP, 2 runs (214 atoms): 1,783 to 2,198 s each on 32 vCPUs (AMD EPYC).", "r²SCAN+rVV10 single point of a capacitor with spin in VASP, 2 runs (214 atoms): 3,561 to 4,005 s each on 32 vCPUs (AMD EPYC).", "tighter r²SCAN+rVV10 single point of a capacitor with spin in VASP (214 atoms): 5,030 s on 32 vCPUs (AMD EPYC).", "TASK single point of a capacitor in VASP (214 atoms): 1,673 s on 32 vCPUs (AMD EPYC).", "r²SCAN+rVV10 band edges and Berry phase of a crystal that repeats the film's middle in VASP (12 atoms): 333 s on 32 vCPUs (AMD EPYC)."]}